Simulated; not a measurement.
{"series": "Pairs of an interstitial H with a defect on a site of As in zinc-blende BAs, at the charge 0", "what_changes": "the partner", "about": "These values are gathered from the members' own records, and the series may have further members that aren't given here. A pair of members is compared in the methods that have both. The methods disagree on it if two put it in opposite orders, each by more than any stated margin, and it's otherwise too close to tell if one is within that margin. Signs are counted likewise. A percentage is null where the mean size is within the margin. Agreement between methods doesn't show that they're right.", "quantities": [{"quantity": "the relaxation volume, in Å³", "methods_and_checks": ["Plane-wave PAW DFT, from supercells' stresses, with each method on its own lattice. Against measurements, and as a share of their mean size, HSE06 missed the volumes of 12 dopants in Si, Ge, GaAs and diamond by 20% on average, the pressure shifts of 16 levels in Si, Ge, GaAs and InP by 19%, and the traceless dipoles of 6 defects in Si and diamond by 26%, with every clear sign right. Most of those levels' shifts are largely the band's own. No other host was checked, and so no oxide or nitride."], "members": [{"member": "C on a site of As", "HSE06": -8.5, "DD-r²SCAN": -8.5, "r²SCAN": -8.6}, {"member": "Si on a site of As", "HSE06": 4.4, "DD-r²SCAN": 4.6, "r²SCAN": 4.7}], "agreement": {"margin": 0.7, "all methods": {"on_each_member's_sign": {"agree": 2, "disagree": 0}, "on_each_pair's_order": {"agree": 1, "disagree": 0}}, "DD-r²SCAN against HSE06": {"on_each_member's_sign": {"agree": 2, "disagree": 0}, "on_each_pair's_order": {"agree": 1, "disagree": 0}, "mean_difference": 0.1, "mean_absolute_difference_as_percent_of_the_mean_size": 1.6, "mean_absolute_difference_in_changes_between_members_as_percent_of_their_mean_size": 1.6}, "r²SCAN against HSE06": {"on_each_member's_sign": {"agree": 2, "disagree": 0}, "on_each_pair's_order": {"agree": 1, "disagree": 0}, "mean_difference": 0.1, "mean_absolute_difference_as_percent_of_the_mean_size": 3.1, "mean_absolute_difference_in_changes_between_members_as_percent_of_their_mean_size": 3.1}}}]}